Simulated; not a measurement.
{"material": "P4₂/mnm TaO₂(110) on I4₁/a SrAu₂O₄(112)", "family": "metals on semiconductors and insulators", "design": {"substrate": "SrAu2O4", "film": "TaO2", "fit": 1}, "method": "One abrupt interface between two stoichiometric slabs in vacuum, at 0 K, with the film strained to the substrate. Indices are on the axes of each space group's standard setting. Each crystal was relaxed beforehand in r²SCAN+rVV10 in VASP. The learned potential PET-MAD ranked its faces and endings, and with D3 chose the arrangement, and but for magnetic metals and some other magnets set the film's thinning and inner displacements and each slab's far face, which DFT holds as they are. r²SCAN+rVV10 in our DFT code (PAW, 480 eV, dipole correction) relaxed up to 6 Å on each side of the interface, and the same atoms of each slab alone, for up to three pairs of endings. The values are those of the pair with the highest work of separation less the cost of its two cuts, which is the potential's less what the bare slabs gain in DFT. Band edges are those of the unstrained bulk crystals in HSE06, plus any spin–orbit shift from r²SCAN in VASP, lined up by the atoms' potentials in each slab's middle, and followed to the interface along any field there.", "check_against_measurements": {"summary": "The barriers were compared with published measurements on 249 pairs, whatever face was measured and with a pair's two barriers related by its measured gap, and were 0.45 eV off for electrons and 0.53 for holes (root mean square), with the largest misses on wide gaps. Their differences between two substrates under one metal beat predicting none, though for electrons only narrowly without the gaps of over 5 eV, but those between two metals on one substrate didn't: they were 0.44 eV off against 0.38, though 70% of those measured at 0.2 eV or more had the right sign. The works were compared with those of 62 pairs, mostly from liquid drops on ceramics or glass and then raised by 28% (the median by which the solid metals' calculated surface energies exceed their liquids' measured surface tensions), and were 0.76 J/m² too high on average, most of all on nitrides, SiC and diamond, and their differences were worse than predicting none (1.04 against 0.54 J/m²). The dipole is unchecked. Where two metals' barriers were calculated to differ by 0.65 eV or more, the measured difference was typically a third of that, so a ranking of metals is the calculation's, and may not hold in real contacts. The 25 electron barriers that were calculated at 0.6 eV or less, with 1.5 eV or more for holes, were 0.5 eV too low on average. About a fifth of the library was added after this comparison: most of its magnets, ordered alloys and semimetals, every crystal of over 24 atoms, and those with Pr, Nd or a noble gas. Eleven electron barriers with those metals, seven of them Cr's, were then 0.77 eV off, or 0.43 without Cr on BN, which was 2.2 eV too low. Three more were stopped unfinished.", "properties": {"electron barrier": {"bar": "missed, with an error in a change of substrate of 0.63 eV, against a bar of 0.40 and 1.31 for predicting no change", "least_change_taken_as_resolved": "0.65 eV"}, "hole barrier": {"bar": "missed, with an error in a change of substrate of 0.80 eV, against a bar of 0.40 and 1.71 for predicting no change", "least_change_taken_as_resolved": "0.8 eV"}}, "failed": {"a barrier's change between two metals on one substrate": "an error of 0.44 eV, against a bar of 0.40 and 0.38 for predicting no change", "work of separation": "an error in a change of 1.04 J/m², against a bar of 0.45 and 0.54 for predicting no change"}}, "known_limit": "Against measurements of liquid metals on crystals with a gap, this method's works of separation did worse than predicting no change. They are those of ideal, clean faces, and can be many times the measured ones, above all on diamond, SiC and nitrides. Our DFT code often warns that a k-mesh, which is shifted off Γ, lacks the crystal's symmetry. For 107 bulk crystals with that warning, the HSE06 gaps were within 0.1 eV of VASP's. Its effect on the slabs is untested.", "warnings": ["Nothing tests how far the two crystals would react in time, or whether this interface could be grown. Other faces, endings or oxygen contents can give very different values."], "caution": "Some of these results are doubtful; see the notes after them.", "substrate": {"formula": "SrAu2O4", "space_group": "I4_1/a", "lattice_lengths_A": [6.176, 6.176, 10.201], "face": "(112)", "cells_in_the_ending": 1, "outer_planes_before_relaxing": "AuO, O at 0.5 Å, O at 0.9 Å, Sr₂Au₂O₂ at 1.7 Å (the cut goes through a plane of Au₂O₂, and leaves it partly filled, with AuO)", "on_the_relaxed_bare_face": "each element's outermost atom lies at a depth of 0.0 Å for O, 0.5 Å for Au and 1.6 Å for Sr", "hse06_gap_eV": 3.13, "r2scan_rvv10_gap_without_spin_orbit_coupling_eV": 1.93, "spin_orbit_coupling_included": true, "bare_ionisation_energy_eV": 7.61, "bare_electron_affinity_eV": 4.49}, "film": {"formula": "TaO2", "space_group": "P4_2/mnm", "lattice_lengths_A": [4.948, 4.948, 2.853], "face": "(110)", "cells_in_the_ending": 1, "outer_planes_before_relaxing": "O, Ta₂O₂ at 1.5 Å", "on_the_relaxed_bare_face": "each element's outermost atom lies at a depth of 0.0 Å for O and 1.1 Å for Ta", "note": "The lattice lengths are the unstrained crystal's, and the bare levels the strained film's.", "bare_work_function_eV": 4.5}, "fit": "3 cells of TaO₂(110) on 1 of SrAu₂O₄(112), with [1-10] along [11-1], in 58.6 Å² and 156 atoms; the film is strained by +2.0% and −4.0% in the plane and −0.5% along its normal", "values": {"electron_barrier_eV": 1.61, "hole_barrier_eV": 1.52, "work_of_separation_J_per_m2": 3.65, "shortest_distance_across_A": 1.77, "interface_dipole_eV": -1.6}, "standard_errors": {"electron_barrier_eV": 0.06, "hole_barrier_eV": 0.06, "interface_dipole_eV": 0.06}, "definitions": {"electron_barrier_eV": "The substrate's conduction edge less the Fermi level.", "hole_barrier_eV": "The Fermi level less the substrate's valence edge.", "work_of_separation_J_per_m2": "The energy to part the interface into two relaxed slabs, with the film still strained.", "shortest_distance_across_A": "The shortest distance between an atom of the substrate and one of the film.", "interface_dipole_eV": "How far joining raises the film's levels against the substrate's, from where a common vacuum level puts them.", "standard_errors": "Rough allowances for tied endings, a field in a slab, charge in r²SCAN's bands or a semimetal's gap on the k-mesh. They aren't statistical, and leave out the method's own error."}, "search": ["the learned potential PET-MAD, with D3's dispersion, relaxed 32 placings, and has a work of separation of 3.51 J/m² for this one", "SrAu₂O₄ ends, before relaxing and in one cell of its face, in AuO, O at 0.5 Å, O at 0.9 Å, Sr₂Au₂O₂ at 1.7 Å (the cut goes through a plane of Au₂O₂, and leaves it partly filled, with AuO)", "TaO₂ ends, before relaxing and in one cell of its face, in O, Ta₂O₂ at 1.5 Å"], "other_endings": [], "bonding": "shortest distance across 1.77 Å (Ta–O, the film's atom first); contacts within 1.17 times their covalent radii and 0.7 Å of both atoms' shortest: Ta–O 5.1 per nm² at 1.77–1.89 Å", "structure": {"cell_A": [[6.714, 0.0, 0.0], [0.0, 8.734, 0.0], [0.0, 0.0, 48.0]], "symbols": "Au O O O O Sr Sr Au Au O O O O Au Au O O O O Sr Sr Au Au O O O O Au Au O O O O Sr Sr Au Au O O O O Au Au O O O O Sr Sr Au Au O O O O Au Au O O O O Sr Sr Au Au O O O O Au Au O O O O Sr Sr Au Au O O O O Au O Ta Ta O O O O Ta Ta O O O O Ta Ta O O O O Ta Ta O O O O Ta Ta O O O O Ta Ta O O O O Ta Ta O O O O Ta Ta O O O O Ta Ta O O O O Ta Ta O O O O Ta Ta O O O O Ta Ta O O O", "substrate_atoms": 84, "positions_from_the_learned_potential_A": [[2.61, 5.67, 7.42], [3.78, 4.12, 7.11], [4.52, 0.53, 7.73], [6.04, 6.73, 7.96], [1.69, 4.52, 8.73], [2.65, 2.08, 8.53], [5.8, 4.29, 8.6], [1.0, 7.52, 8.64], [4.37, 7.58, 8.65], [0.13, 1.97, 8.89], [2.68, 8.35, 9.4], [4.19, 5.89, 9.84], [4.53, 2.78, 10.22], [5.75, 1.17, 10.31], [2.31, 5.42, 10.42], [0.12, 8.26, 10.43], [0.45, 4.97, 10.97], [2.07, 2.49, 11.24], [4.68, 0.35, 11.86], [5.44, 6.61, 11.94], [2.1, 0.03, 11.93], [3.75, 3.28, 11.99], [0.39, 3.28, 12.01], [2.84, 6.27, 12.14], [5.43, 4.07, 12.76], [0.32, 1.6, 13.11], [0.7, 7.13, 13.55], [1.81, 5.46, 13.65], [5.17, 1.09, 13.65], [2.92, 3.78, 13.75], [3.3, 0.58, 14.2], [4.91, 6.85, 14.54], [0.79, 4.66, 15.19], [1.55, 2.18, 15.31], [4.91, 4.37, 15.31], [6.59, 7.64, 15.31], [3.23, 7.64, 15.31], [5.67, 1.89, 15.43], [1.55, 8.44, 16.08], [3.16, 5.97, 16.42], [3.54, 2.77, 16.87], [4.65, 1.09, 16.97], [1.29, 5.46, 16.97], [5.76, 8.15, 17.07], [6.14, 4.95, 17.52], [1.03, 2.48, 17.86], [3.63, 0.3, 18.51], [4.39, 6.55, 18.63], [1.03, -0.0, 18.63], [2.71, 3.28, 18.63], [6.07, 3.28, 18.63], [1.79, 6.25, 18.75], [4.39, 4.07, 19.4], [6.0, 1.6, 19.74], [6.38, 7.13, 20.19], [0.78, 5.46, 20.29], [4.13, 1.09, 20.29], [1.88, 3.78, 20.39], [2.27, 0.58, 20.84], [3.87, 6.85, 21.18], [6.43, 4.73, 21.84], [0.47, 2.18, 22.03], [3.89, 4.31, 21.96], [5.57, 7.61, 21.95], [2.21, 7.65, 21.93], [4.64, 1.83, 22.08], [0.52, 8.41, 22.74], [2.18, 5.98, 23.04], [2.51, 2.63, 23.46], [3.61, 0.99, 23.57], [0.34, 5.44, 23.64], [4.77, 8.07, 23.74], [5.24, 4.89, 24.31], [6.26, 2.23, 24.51], [2.47, 0.21, 25.1], [3.47, 6.55, 25.24], [0.04, 8.73, 25.26], [1.97, 3.79, 25.03], [5.44, 3.52, 25.7], [1.1, 5.71, 25.49], [4.71, 4.79, 27.19], [5.29, 2.1, 27.21], [4.96, 7.68, 27.15], [3.58, 1.31, 26.36], [4.76, 4.78, 40.89], [1.49, 4.77, 39.41], [5.0, 6.24, 39.68], [0.3, 6.22, 40.18], [2.9, 6.23, 39.58], [4.92, 4.78, 38.2], [1.26, 4.79, 37.56], [4.72, 4.79, 36.12], [1.36, 6.24, 36.05], [3.31, 6.24, 36.26], [6.12, 6.24, 36.09], [1.36, 4.79, 34.62], [4.72, 4.78, 34.09], [1.45, 4.77, 32.55], [4.77, 6.26, 32.62], [0.04, 6.2, 32.66], [2.76, 6.23, 32.72], [4.66, 4.85, 31.28], [1.44, 4.79, 30.57], [4.7, 4.79, 28.99], [1.35, 6.27, 29.05], [3.36, 6.27, 29.16], [6.09, 6.21, 29.31], [1.36, 4.77, 27.9], [4.76, 7.69, 40.89], [1.49, 7.68, 39.41], [5.0, 0.41, 39.68], [0.3, 0.4, 40.18], [2.9, 0.41, 39.58], [4.92, 7.7, 38.2], [1.26, 7.7, 37.56], [4.72, 7.7, 36.12], [1.36, 0.42, 36.05], [3.31, 0.42, 36.26], [6.12, 0.42, 36.09], [1.36, 7.7, 34.62], [4.72, 7.7, 34.09], [1.4, 7.81, 32.61], [4.75, 0.61, 32.56], [6.6, 0.24, 32.86], [2.84, 0.42, 32.77], [4.71, 7.66, 31.33], [1.42, 7.44, 30.67], [4.77, 7.77, 28.91], [1.37, 0.42, 29.6], [3.31, 0.36, 29.37], [6.13, 0.39, 29.51], [1.3, 7.82, 28.06], [4.76, 1.87, 40.89], [1.49, 1.86, 39.41], [5.0, 3.32, 39.68], [0.3, 3.31, 40.18], [2.9, 3.32, 39.58], [4.92, 1.87, 38.2], [1.26, 1.88, 37.56], [4.72, 1.88, 36.12], [1.36, 3.33, 36.05], [3.31, 3.33, 36.26], [6.12, 3.33, 36.09], [1.36, 1.87, 34.62], [4.72, 1.87, 34.09], [1.29, 1.74, 32.62], [4.77, 3.24, 32.6], [0.02, 3.43, 32.64], [2.73, 3.29, 32.68], [4.68, 1.94, 31.05], [1.39, 2.11, 30.68], [4.74, 1.78, 29.01], [1.35, 3.3, 29.08], [3.35, 3.31, 29.16], [6.09, 3.4, 29.33], [1.29, 1.74, 28.1]], "relaxed_positions_A": [[2.61, 5.67, 7.42], [3.78, 4.12, 7.11], [4.52, 0.53, 7.73], [6.04, 6.73, 7.96], [1.69, 4.52, 8.73], [2.65, 2.08, 8.53], [5.8, 4.29, 8.6], [1.0, 7.52, 8.64], [4.37, 7.58, 8.65], [0.13, 1.97, 8.89], [2.68, 8.35, 9.4], [4.19, 5.89, 9.84], [4.53, 2.78, 10.22], [5.75, 1.17, 10.31], [2.31, 5.42, 10.42], [0.12, 8.26, 10.43], [0.45, 4.97, 10.97], [2.07, 2.49, 11.24], [4.68, 0.35, 11.86], [5.44, 6.61, 11.94], [2.1, 0.03, 11.93], [3.75, 3.28, 11.99], [0.39, 3.28, 12.01], [2.84, 6.27, 12.14], [5.43, 4.07, 12.76], [0.32, 1.6, 13.11], [0.7, 7.13, 13.55], [1.81, 5.46, 13.65], [5.17, 1.09, 13.65], [2.92, 3.78, 13.75], [3.3, 0.58, 14.2], [4.91, 6.85, 14.54], [0.79, 4.66, 15.19], [1.55, 2.18, 15.31], [4.91, 4.37, 15.31], [6.59, 7.64, 15.31], [3.23, 7.64, 15.31], [5.67, 1.89, 15.43], [1.55, 8.44, 16.08], [3.16, 5.97, 16.42], [3.54, 2.77, 16.87], [4.65, 1.09, 16.97], [1.29, 5.46, 16.97], [5.76, 8.15, 17.07], [6.14, 4.95, 17.52], [1.03, 2.48, 17.86], [3.63, 0.3, 18.51], [4.39, 6.55, 18.63], [1.03, 0.0, 18.63], [2.71, 3.28, 18.63], [6.07, 3.28, 18.63], [1.79, 6.25, 18.75], [4.39, 4.07, 19.4], [6.0, 1.6, 19.74], [6.38, 7.13, 20.19], [0.78, 5.46, 20.29], [4.13, 1.09, 20.29], [1.88, 3.78, 20.39], [2.27, 0.58, 20.84], [3.87, 6.85, 21.18], [6.44, 4.72, 21.83], [0.49, 2.19, 22.0], [3.89, 4.31, 21.94], [5.57, 7.61, 21.95], [2.21, 7.65, 21.93], [4.65, 1.85, 22.07], [0.53, 8.41, 22.72], [2.18, 5.97, 23.02], [2.52, 2.66, 23.47], [3.6, 1.02, 23.55], [0.35, 5.44, 23.62], [4.76, 8.09, 23.73], [5.24, 4.91, 24.29], [6.27, 2.26, 24.49], [2.46, 0.2, 25.08], [3.45, 6.57, 25.18], [0.05, 8.71, 25.23], [1.98, 3.81, 25.06], [5.44, 3.53, 25.67], [1.07, 5.77, 25.47], [4.7, 4.8, 27.16], [5.26, 2.09, 27.17], [4.96, 7.66, 27.14], [3.62, 1.24, 26.32], [4.78, 4.74, 40.85], [1.51, 4.73, 39.38], [5.02, 6.19, 39.64], [0.32, 6.18, 40.14], [2.92, 6.19, 39.55], [4.94, 4.74, 38.16], [1.28, 4.75, 37.52], [4.74, 4.74, 36.08], [1.38, 6.2, 36.01], [3.34, 6.2, 36.23], [6.14, 6.2, 36.06], [1.38, 4.74, 34.58], [4.74, 4.74, 34.05], [1.41, 4.7, 32.44], [4.75, 6.22, 32.58], [0.02, 6.13, 32.65], [2.75, 6.14, 32.68], [4.69, 4.81, 31.21], [1.42, 4.72, 30.53], [4.72, 4.76, 28.97], [1.36, 6.23, 28.92], [3.35, 6.21, 29.17], [6.14, 6.16, 29.26], [1.42, 4.71, 27.8], [4.78, 7.65, 40.85], [1.51, 7.64, 39.38], [5.02, 0.37, 39.64], [0.32, 0.36, 40.14], [2.92, 0.37, 39.55], [4.94, 7.65, 38.16], [1.28, 7.66, 37.52], [4.74, 7.66, 36.08], [1.38, 0.38, 36.01], [3.34, 0.38, 36.23], [6.14, 0.38, 36.06], [1.38, 7.65, 34.58], [4.74, 7.65, 34.05], [1.39, 7.76, 32.53], [4.75, 0.57, 32.53], [6.6, 0.27, 32.8], [2.88, 0.28, 32.79], [4.73, 7.62, 31.26], [1.41, 7.33, 30.6], [4.78, 7.7, 28.91], [1.4, 0.36, 29.66], [3.3, 0.33, 29.31], [6.19, 0.34, 29.44], [1.35, 7.8, 27.99], [4.78, 1.83, 40.85], [1.51, 1.82, 39.38], [5.02, 3.28, 39.64], [0.32, 3.27, 40.14], [2.92, 3.28, 39.55], [4.94, 1.83, 38.16], [1.28, 1.83, 37.52], [4.74, 1.83, 36.08], [1.38, 3.29, 36.01], [3.34, 3.29, 36.23], [6.14, 3.29, 36.06], [1.38, 1.83, 34.58], [4.74, 1.83, 34.05], [1.38, 1.66, 32.54], [4.75, 3.22, 32.57], [0.02, 3.3, 32.65], [2.76, 3.29, 32.68], [4.73, 1.91, 31.01], [1.43, 2.11, 30.62], [4.77, 1.72, 28.96], [1.37, 3.22, 28.97], [3.37, 3.27, 29.12], [6.12, 3.35, 29.26], [1.29, 1.65, 28.05]], "largest_force_eV_per_A": 0.05}, "notes_on_the_results": {"warnings": ["The slab of SrAu₂O₄ carries a field, by which its levels are put 0.42 eV lower at the interface than in its middle. The values are less sure for that.", "Alone, the slab of SrAu₂O₄ has states deep in its gap, as a face that isn't fully reconstructed does. Its bare levels, the dipole and the work may therefore be far from a real surface's, and so may the line-up where the crystals hardly bond.", "The joined cell has rearranged, moving an atom of O in SrAu₂O₄ by 1.9 Å, and another search could end elsewhere.", "The crystals have begun to react or mix, and the values include that. These atoms have lost at least half of their shortest bonds to their own crystal, and are bonded to the other: 1 O of SrAu₂O₄ (from Au to Ta).", "Alone, the slab of SrAu₂O₄ has rearranged, moving an atom of O by 1.2 Å. Its bare levels are that slab's, and the work is measured against it.", "Alone, the slab of TaO₂ has rearranged, moving an atom of O by 1.3 Å. Its bare levels are that slab's, and the work is measured against it."]}, "run_times": ["structure search with the learned potential PET-MAD and D3 (156 atoms): 455 s on 16 vCPUs (AMD EPYC).", "r²SCAN+rVV10 potentials and edges of a bulk crystal in our DFT code (14 atoms): 7 s on 16 vCPUs (AMD EPYC).", "HSE06 band edges of a bulk crystal in our DFT code (14 atoms): 14 s on 16 vCPUs (AMD EPYC).", "r²SCAN+rVV10 relaxation of a slab in our DFT code, 3 runs (72 to 156 atoms): 118 to 1,262 s each on 16 vCPUs (AMD EPYC, Intel Xeon).", "r²SCAN+rVV10 single point of a slab in our DFT code, 3 runs (72 to 156 atoms): 83 to 425 s each on 16 vCPUs (AMD EPYC, Intel Xeon)."]}